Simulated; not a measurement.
{"material": "Pnma CaH₂(100) on P6₃mc CdS(11-20)", "family": "junctions of semiconductors and insulators", "design": {"substrate": "CdS", "film": "CaH2", "fit": 1}, "method": "One abrupt interface between two stoichiometric slabs in vacuum, at 0 K, with the film strained to the substrate. Indices are on the axes of each space group's standard setting. Each crystal was relaxed beforehand in r²SCAN+rVV10 in VASP. The learned potential PET-MAD ranked its faces and endings, and with D3 chose the arrangement, and but for magnetic metals and some other magnets set the film's thinning and inner displacements and each slab's far face, which DFT holds as they are. r²SCAN+rVV10 in our DFT code (PAW, 480 eV, dipole correction) relaxed up to 6 Å on each side of the interface, and the same atoms of each slab alone, for up to three pairs of endings. The values are those of the pair with the highest work of separation less the cost of its two cuts, which is the potential's less what the bare slabs gain in DFT. Band edges are those of the unstrained bulk crystals in HSE06, plus any spin–orbit shift from r²SCAN in VASP, lined up by the atoms' potentials in each slab's middle, and followed to the interface along any field there.", "check_against_measurements": {"summary": "The valence offsets were compared with published measurements on 103 pairs, whatever face was measured, and the conduction offsets on 40, many of them derived from measured gaps. They were 0.91 and 0.93 eV off (root mean square). Half of the valence offsets were within 0.38 eV, but 19 missed by over 1 eV, and the worst by 3.9 eV. Sorted afterwards, those with a face that is said to be made neutral by a partly filled plane, or with a warning of a field, did no better than predicting no change, and those with a gap of over 6 eV were about 1.2 eV off. The work and the dipole are unchecked. About a fifth of the library was added after this comparison: most of its magnets, ordered alloys and semimetals, every crystal of over 24 atoms, and those with Pr, Nd or a noble gas.", "properties": {"valence offset": {"bar": "missed, with a mean error in a change of 0.92 eV, against a bar of 0.35 and 1.76 for predicting no change", "least_change_taken_as_resolved": "0.95 eV"}, "conduction offset": {"bar": "missed, with a mean error in a change of 0.70 eV, against a bar of 0.35 and 1.42 for predicting no change", "least_change_taken_as_resolved": "0.95 eV"}}}, "warnings": ["Nothing tests how far the two crystals would react in time, or whether this interface could be grown. Other faces, endings or oxygen contents can give very different values."], "caution": "Some of these results are doubtful; see the notes after them.", "substrate": {"formula": "CdS", "space_group": "P6_3mc", "lattice_lengths_A": [4.149, 4.149, 6.761], "face": "(11-20)", "cells_in_the_ending": 1, "outer_planes_before_relaxing": "Cd₂S₂, Cd₂S₂ at 2.1 Å", "on_the_relaxed_bare_face": "each element's outermost atom lies at a depth of 0.0 Å for S and 0.6 Å for Cd", "hse06_gap_eV": 2.19, "r2scan_rvv10_gap_without_spin_orbit_coupling_eV": 1.59, "spin_orbit_coupling_included": true, "bare_ionisation_energy_eV": 6.67, "bare_electron_affinity_eV": 4.48}, "film": {"formula": "CaH2", "space_group": "Pnma", "lattice_lengths_A": [5.885, 3.543, 6.763], "face": "(100)", "cells_in_the_ending": 1, "outer_planes_before_relaxing": "H, H at 0.7 Å, Ca₂ at 1.3 Å, H at 1.9 Å", "on_the_relaxed_bare_face": "each element's outermost atom lies at a depth of 0.0 Å for H and 0.8 Å for Ca", "note": "The lattice lengths are the unstrained crystal's, and the bare levels the strained film's.", "hse06_gap_eV": 4.13, "r2scan_rvv10_gap_without_spin_orbit_coupling_eV": 3.54, "spin_orbit_coupling_included": false, "bare_ionisation_energy_eV": 5.9, "bare_electron_affinity_eV": 1.77}, "fit": "2 cells of CaH₂(100) on 1 of CdS(11-20), with [001] along [0001], in 48.6 Å² and 120 atoms; the film is strained by +1.4% and +0.0% in the plane and −0.3% along its normal", "values": {"valence_offset_eV": -0.05, "conduction_offset_eV": 1.89, "work_of_separation_J_per_m2": 0.78, "shortest_distance_across_A": 1.84, "interface_dipole_eV": -0.82, "alignment": "between types I and II, as the two valence edges are nearly level"}, "standard_errors": {}, "definitions": {"valence_offset_eV": "The film's valence edge less the substrate's.", "conduction_offset_eV": "The film's conduction edge less the substrate's.", "work_of_separation_J_per_m2": "The energy to part the interface into two relaxed slabs, with the film still strained.", "shortest_distance_across_A": "The shortest distance between an atom of the substrate and one of the film.", "interface_dipole_eV": "How far joining raises the film's levels against the substrate's, from where a common vacuum level puts them."}, "search": ["the learned potential PET-MAD, with D3's dispersion, relaxed 32 placings, and has a work of separation of 0.79 J/m² for this one", "CdS ends, before relaxing and in one cell of its face, in Cd₂S₂, Cd₂S₂ at 2.1 Å", "CaH₂ ends, before relaxing and in one cell of its face, in H, H at 0.7 Å, Ca₂ at 1.3 Å, H at 1.9 Å"], "other_endings": [], "bonding": "shortest distance across 1.84 Å (H–Cd, the film's atom first); contacts within 1.17 times their covalent radii and 0.7 Å of both atoms' shortest: H–Cd 4.1 per nm² at 1.84–2.01 Å, Ca–S 4.1 per nm² at 2.75–2.85 Å", "structure": {"cell_A": [[6.761, 0.0, 0.0], [0.0, 7.187, 0.0], [0.0, 0.0, 51.2]], "symbols": "Cd Cd S S Cd Cd S S Cd Cd S S Cd Cd S S Cd Cd S S Cd Cd S S Cd Cd S S Cd Cd S S Cd Cd S S H H Ca Ca H H H H Ca Ca H H H H Ca Ca H H H H Ca Ca H H H H Ca Ca H H H H Ca Ca H H H H Ca Ca H H H H Ca Ca H H H H Ca Ca H H H H Ca Ca H H H H Ca Ca H H H H Ca Ca H H H H Ca Ca H H H H Ca Ca H H", "substrate_atoms": 36, "positions_from_the_learned_potential_A": [[6.43, 4.38, 7.23], [3.05, 2.8, 7.23], [4.12, 4.92, 6.62], [0.74, 2.27, 6.61], [6.75, 1.17, 8.74], [3.37, 6.02, 8.74], [4.19, 1.24, 8.84], [0.81, 5.95, 8.84], [6.74, 4.77, 10.93], [3.36, 2.42, 10.93], [4.19, 4.81, 10.86], [0.81, 2.37, 10.86], [0.0, 1.2, 12.95], [3.38, 5.99, 12.95], [4.22, 1.2, 12.95], [0.84, 5.99, 12.95], [0.0, 4.79, 15.03], [3.38, 2.4, 15.03], [4.22, 4.79, 15.03], [0.84, 2.4, 15.03], [0.0, 1.2, 17.1], [3.38, 5.99, 17.1], [4.22, 1.2, 17.1], [0.84, 5.99, 17.1], [0.01, 4.72, 19.11], [3.38, 2.37, 19.17], [4.24, 4.76, 19.12], [0.82, 2.33, 19.25], [6.74, 1.1, 21.32], [3.44, 6.03, 21.15], [4.19, 1.24, 21.31], [0.91, 5.93, 21.16], [0.17, 4.62, 23.16], [3.17, 2.63, 23.15], [4.43, 4.78, 23.07], [0.74, 2.04, 23.56], [2.48, 1.43, 44.59], [6.49, 1.42, 44.34], [1.19, 6.81, 43.75], [4.43, 1.42, 43.41], [3.31, 6.81, 42.87], [5.93, 6.81, 42.26], [1.58, 1.43, 41.92], [4.22, 1.43, 41.18], [2.97, 6.82, 40.66], [6.38, 1.43, 40.58], [0.83, 6.82, 39.98], [4.92, 6.82, 39.3], [2.53, 1.43, 39.0], [6.62, 1.42, 38.3], [1.09, 6.82, 37.75], [4.47, 1.43, 37.63], [3.24, 6.81, 37.07], [5.91, 6.82, 36.37], [1.54, 1.42, 36.07], [4.21, 1.43, 35.37], [2.98, 6.82, 34.81], [6.36, 1.43, 34.69], [0.83, 6.82, 34.14], [4.92, 6.82, 33.43], [2.53, 1.43, 33.13], [6.62, 1.42, 32.43], [1.09, 6.82, 31.88], [4.47, 1.43, 31.76], [3.24, 6.81, 31.2], [5.91, 6.82, 30.5], [1.54, 1.42, 30.2], [4.22, 1.41, 29.52], [2.97, 6.81, 28.91], [6.39, 1.43, 28.86], [0.83, 6.8, 28.21], [4.95, 6.82, 27.69], [2.55, 1.57, 27.37], [6.66, 1.52, 26.64], [0.9, 6.84, 25.89], [4.52, 1.31, 26.09], [3.08, 6.92, 25.61], [5.62, 6.86, 25.1], [2.48, 5.02, 44.59], [6.49, 5.01, 44.34], [1.19, 3.22, 43.75], [4.43, 5.02, 43.41], [3.31, 3.22, 42.87], [5.93, 3.22, 42.26], [1.58, 5.02, 41.92], [4.22, 5.02, 41.18], [2.97, 3.22, 40.66], [6.38, 5.02, 40.58], [0.83, 3.22, 39.98], [4.92, 3.22, 39.3], [2.53, 5.02, 39.0], [6.62, 5.02, 38.3], [1.09, 3.22, 37.75], [4.47, 5.02, 37.63], [3.24, 3.22, 37.07], [5.91, 3.22, 36.37], [1.54, 5.02, 36.07], [4.21, 5.03, 35.37], [2.98, 3.22, 34.81], [6.36, 5.02, 34.69], [0.83, 3.23, 34.14], [4.92, 3.22, 33.43], [2.53, 5.02, 33.13], [6.62, 5.02, 32.43], [1.09, 3.22, 31.88], [4.47, 5.02, 31.76], [3.24, 3.22, 31.2], [5.91, 3.22, 30.5], [1.54, 5.02, 30.2], [4.2, 5.03, 29.52], [2.99, 3.23, 28.97], [6.34, 5.01, 28.8], [0.82, 3.24, 28.33], [4.91, 3.19, 27.58], [2.55, 4.85, 27.26], [6.55, 4.92, 26.55], [1.22, 3.24, 26.08], [4.37, 5.13, 25.8], [3.37, 2.94, 25.18], [1.29, 5.03, 24.57]], "relaxed_positions_A": [[6.43, 4.38, 7.23], [3.05, 2.8, 7.23], [4.12, 4.92, 6.62], [0.74, 2.27, 6.61], [6.75, 1.17, 8.74], [3.37, 6.02, 8.74], [4.19, 1.24, 8.84], [0.81, 5.95, 8.84], [6.74, 4.77, 10.93], [3.36, 2.42, 10.93], [4.19, 4.81, 10.86], [0.81, 2.37, 10.86], [0.0, 1.2, 12.95], [3.38, 5.99, 12.95], [4.22, 1.2, 12.95], [0.84, 5.99, 12.95], [0.0, 4.79, 15.03], [3.38, 2.4, 15.03], [4.22, 4.79, 15.03], [0.84, 2.4, 15.03], [0.0, 1.2, 17.1], [3.38, 5.99, 17.1], [4.22, 1.2, 17.1], [0.84, 5.99, 17.1], [0.01, 4.72, 19.12], [3.38, 2.38, 19.19], [4.25, 4.77, 19.12], [0.84, 2.32, 19.24], [6.74, 1.11, 21.32], [3.46, 6.05, 21.15], [4.2, 1.26, 21.32], [0.93, 5.94, 21.14], [0.2, 4.62, 23.16], [3.18, 2.65, 23.19], [4.46, 4.79, 23.06], [0.74, 2.05, 23.56], [2.46, 1.42, 44.61], [6.48, 1.41, 44.37], [1.18, 6.81, 43.77], [4.42, 1.42, 43.43], [3.29, 6.81, 42.9], [5.91, 6.81, 42.29], [1.56, 1.42, 41.95], [4.21, 1.42, 41.21], [2.96, 6.81, 40.68], [6.37, 1.42, 40.6], [0.82, 6.81, 40.0], [4.9, 6.81, 39.33], [2.52, 1.42, 39.03], [6.61, 1.42, 38.33], [1.08, 6.81, 37.78], [4.46, 1.42, 37.65], [3.23, 6.8, 37.1], [5.9, 6.81, 36.4], [1.53, 1.42, 36.1], [4.2, 1.43, 35.4], [2.97, 6.81, 34.84], [6.35, 1.42, 34.72], [0.82, 6.82, 34.16], [4.9, 6.81, 33.46], [2.52, 1.42, 33.16], [6.61, 1.42, 32.46], [1.08, 6.81, 31.91], [4.46, 1.42, 31.78], [3.23, 6.8, 31.23], [5.9, 6.81, 30.53], [1.53, 1.42, 30.23], [4.21, 1.4, 29.52], [2.95, 6.8, 28.95], [6.39, 1.43, 28.89], [0.82, 6.79, 28.22], [4.92, 6.78, 27.68], [2.54, 1.57, 27.37], [6.66, 1.52, 26.65], [0.9, 6.83, 25.92], [4.52, 1.3, 26.13], [3.07, 6.94, 25.59], [5.62, 6.88, 25.11], [2.46, 5.01, 44.61], [6.48, 5.01, 44.37], [1.18, 3.21, 43.77], [4.42, 5.01, 43.43], [3.29, 3.21, 42.9], [5.91, 3.21, 42.29], [1.56, 5.01, 41.95], [4.21, 5.01, 41.21], [2.96, 3.22, 40.68], [6.37, 5.01, 40.6], [0.82, 3.22, 40.0], [4.9, 3.22, 39.33], [2.52, 5.01, 39.03], [6.61, 5.01, 38.33], [1.08, 3.22, 37.78], [4.46, 5.01, 37.65], [3.23, 3.21, 37.1], [5.9, 3.22, 36.4], [1.53, 5.01, 36.1], [4.2, 5.02, 35.4], [2.97, 3.22, 34.84], [6.35, 5.02, 34.72], [0.82, 3.22, 34.16], [4.9, 3.22, 33.46], [2.52, 5.01, 33.16], [6.61, 5.01, 32.46], [1.08, 3.22, 31.91], [4.46, 5.01, 31.78], [3.23, 3.21, 31.23], [5.9, 3.22, 30.53], [1.53, 5.01, 30.23], [4.19, 5.02, 29.54], [2.99, 3.22, 29.0], [6.32, 5.0, 28.81], [0.83, 3.23, 28.34], [4.9, 3.18, 27.62], [2.54, 4.86, 27.24], [6.53, 4.9, 26.54], [1.22, 3.23, 26.11], [4.36, 5.16, 25.79], [3.38, 2.92, 25.16], [1.32, 5.04, 24.57]], "largest_force_eV_per_A": 0.049}, "notes_on_the_results": {"warnings": ["The joined cell has rearranged, moving an atom of H in CaH₂ by 2.8 Å, and another search could end elsewhere."]}, "run_times": ["structure search with the learned potential PET-MAD and D3 (120 atoms): 330 s on 16 vCPUs (AMD EPYC).", "r²SCAN+rVV10 potentials and edges of a bulk crystal in our DFT code, 2 runs (4 to 12 atoms): 4 to 5 s each on 16 vCPUs (AMD EPYC, Intel Xeon).", "HSE06 band edges of a bulk crystal in our DFT code, 2 runs (4 to 12 atoms): 5 to 23 s each on 16 vCPUs (AMD EPYC, Intel Xeon).", "r²SCAN+rVV10 relaxation of a slab in our DFT code, 3 runs (36 to 120 atoms): 22 to 165 s each on 16 vCPUs (AMD EPYC).", "r²SCAN+rVV10 single point of a slab in our DFT code, 3 runs (36 to 120 atoms): 33 to 115 s each on 16 vCPUs (AMD EPYC, Intel Xeon)."]}